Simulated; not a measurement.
{"material": "amorphous Mg₅₂Al₃₄Si₁₄ oxide", "family": "silicate, aluminate and oxynitride glasses", "design": {"Al": 34, "Mg": 52, "Sr": 0, "La": 0, "Y": 0, "Sc": 0, "Ta": 0, "Ti": 0, "nitrogen": 0}, "nominal_atomic_percent": {"Mg": 22.51, "Al": 14.72, "Si": 6.06, "O": 56.71}, "method": "One small cell of this glass, which a learned potential quenched from the melt. r²SCAN in the DFT code relaxed the atoms without spin, in a cell whose volume the potential had set, and HSE06 was run on the result. A gap lies between a cell's highest filled and lowest empty levels at Γ, so tail and defect states count. The formation energy is from the elements' crystals and O₂ and N₂ molecules, with no correction. The quench is many orders of magnitude faster than any real melt's, and the glass has no hydrogen or pores, so a deposited film may be denser or lighter. This composition may crystallise or unmix when it is really melted.", "check_against_measurements": "None of these values has been checked against measurements.", "atoms_in_the_cell": {"Al": 12, "Mg": 18, "O": 46, "Si": 5}, "shows_crystalline_order": false, "formation_energy_ev_per_atom": -2.955, "r2scan_gap_ev": 3.922, "hse06_gap_ev": 4.97, "relaxation": {"converged": true, "steps": 4, "energy_change_ev": -0.048, "largest_force_left_ev_per_angstrom": 0.054}, "structure_from_the_learned_potential": {"cubic_cell_side_angstrom": 9.867, "positions_angstrom": {"Al": [[3.242, 6.651, 7.117], [7.998, 3.57, 5.835], [3.453, 5.506, 9.83], [3.383, 3.627, 2.341], [5.68, 1.644, 6.475], [2.984, 1.583, 4.919], [9.262, 9.605, 7.833], [5.076, 0.202, 8.471], [8.9, 7.539, 5.666], [0.756, 2.208, 6.963], [2.323, 9.464, 7.299], [5.01, 6.31, 2.685]], "Mg": [[3.681, 3.833, 6.981], [0.911, 5.085, 7.44], [9.594, 8.667, 2.495], [4.725, 8.455, 5.445], [8.68, 5.715, 3.145], [0.584, 7.247, 9.233], [9.345, 2.201, 9.832], [8.677, 0.883, 5.126], [4.919, 0.842, 1.763], [6.355, 4.031, 3.51], [7.073, 7.871, 3.287], [1.601, 6.317, 4.827], [2.046, 9.494, 0.24], [5.761, 3.232, 9.637], [1.291, 1.5, 2.264], [2.682, 2.826, 9.599], [1.9, 6.374, 2.024], [0.253, 3.546, 3.816]], "O": [[1.182, 9.773, 3.336], [6.75, 5.867, 2.662], [1.938, 1.009, 6.288], [7.039, 5.764, 8.326], [9.354, 2.411, 2.312], [0.958, 8.952, 8.314], [9.043, 9.21, 6.169], [7.265, 7.027, 5.962], [2.437, 6.423, 8.682], [3.373, 9.85, 8.658], [1.819, 3.3, 7.817], [0.98, 7.918, 1.12], [3.643, 0.072, 4.302], [8.081, 0.859, 0.793], [8.084, 8.838, 8.82], [9.63, 5.535, 9.18], [7.795, 8.257, 1.514], [8.907, 7.497, 3.904], [6.522, 2.193, 2.484], [8.879, 4.139, 7.27], [0.307, 6.579, 6.296], [9.452, 1.446, 8.006], [5.51, 1.913, 8.234], [5.83, 9.645, 0.175], [6.378, 4.498, 6.128], [2.415, 4.497, 1.075], [0.779, 5.33, 3.299], [4.055, 6.53, 1.219], [8.218, 4.163, 4.198], [5.429, 9.761, 6.748], [4.967, 6.676, 6.963], [1.34, 1.53, 0.377], [4.197, 2.551, 1.157], [2.922, 8.165, 6.343], [4.274, 2.425, 5.737], [2.656, 5.302, 6.176], [8.184, 0.27, 3.357], [7.194, 1.99, 5.746], [2.379, 2.608, 3.511], [7.788, 3.578, 9.649], [2.525, 7.51, 3.55], [3.278, 9.615, 1.808], [4.462, 4.664, 3.231], [9.791, 2.536, 5.453], [4.258, 4.304, 8.857], [5.212, 7.77, 3.677]], "Si": [[2.686, 9.088, 3.238], [7.423, 9.247, 0.338], [6.412, 5.974, 6.818], [7.979, 1.511, 2.34], [8.295, 4.781, 8.686]]}}, "structure_relaxed_by_dft": {"cubic_cell_side_angstrom": 9.867, "positions_angstrom": {"Al": [[3.237, 6.644, 7.121], [7.99, 3.571, 5.836], [3.458, 5.52, 9.832], [3.393, 3.627, 2.338], [5.686, 1.641, 6.479], [2.984, 1.577, 4.917], [9.259, 9.607, 7.824], [5.086, 0.201, 8.465], [8.894, 7.535, 5.661], [0.751, 2.211, 6.968], [2.323, 9.462, 7.296], [5.028, 6.31, 2.67]], "Mg": [[3.687, 3.848, 6.97], [0.905, 5.095, 7.444], [9.601, 8.664, 2.508], [4.721, 8.434, 5.447], [8.685, 5.695, 3.13], [0.581, 7.247, 9.236], [9.339, 2.21, 9.833], [8.678, 0.883, 5.122], [4.914, 0.838, 1.749], [6.364, 4.038, 3.509], [7.087, 7.843, 3.281], [1.586, 6.347, 4.833], [2.055, 9.494, 0.244], [5.755, 3.252, 9.631], [1.286, 1.503, 2.266], [2.673, 2.838, 9.599], [1.905, 6.383, 2.025], [0.256, 3.549, 3.826]], "O": [[1.176, 9.786, 3.34], [6.762, 5.849, 2.637], [1.942, 1.017, 6.295], [7.043, 5.765, 8.327], [9.353, 2.406, 2.326], [0.959, 8.961, 8.318], [9.03, 9.209, 6.164], [7.261, 7.024, 5.951], [2.423, 6.411, 8.681], [3.378, 9.856, 8.653], [1.814, 3.309, 7.816], [0.98, 7.926, 1.116], [3.643, 0.067, 4.311], [8.1, 0.852, 0.805], [8.088, 8.837, 8.817], [9.626, 5.534, 9.183], [7.798, 8.252, 1.511], [8.918, 7.477, 3.9], [6.525, 2.181, 2.488], [8.876, 4.133, 7.272], [0.3, 6.588, 6.315], [9.438, 1.449, 8.004], [5.526, 1.91, 8.24], [5.839, 9.637, 0.173], [6.371, 4.499, 6.127], [2.428, 4.5, 1.076], [0.787, 5.329, 3.302], [4.051, 6.541, 1.223], [8.223, 4.152, 4.198], [5.431, 9.756, 6.741], [4.962, 6.675, 6.966], [1.333, 1.534, 0.38], [4.19, 2.544, 1.145], [2.913, 8.156, 6.345], [4.271, 2.417, 5.742], [2.644, 5.308, 6.171], [8.172, 0.26, 3.365], [7.196, 1.986, 5.738], [2.379, 2.609, 3.509], [7.786, 3.592, 9.658], [2.507, 7.526, 3.544], [3.269, 9.632, 1.819], [4.474, 4.663, 3.212], [9.793, 2.533, 5.456], [4.242, 4.306, 8.855], [5.237, 7.752, 3.689]], "Si": [[2.677, 9.099, 3.242], [7.43, 9.246, 0.341], [6.411, 5.975, 6.818], [7.984, 1.502, 2.353], [8.293, 4.784, 8.682]]}}, "run_times": ["a learned potential's quench at 7 K/ps in LAMMPS, 4 melts to a run, 4 runs (397 to 402 atoms): 4,636 to 4,714 s each on 4 vCPUs (AMD EPYC).", "a learned potential's quench of 6 small cells in LAMMPS (81 atoms): 244 s on 4 vCPUs (AMD EPYC).", "r²SCAN relaxation, 6 runs (81 to 83 atoms): 12 to 79 s each on 16 vCPUs (AMD EPYC).", "r²SCAN single point, 6 runs (81 to 83 atoms): 5 to 16 s each on 16 vCPUs (AMD EPYC, Intel Xeon).", "HSE06 single point, 6 runs (81 to 83 atoms): 14 to 31 s each on 16 vCPUs (AMD EPYC, Intel Xeon)."]}